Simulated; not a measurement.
{"material": "I4/mmm Rb₂HgO₂(001) on I4₁/a BaMoO₄(001)", "family": "junctions of semiconductors and insulators", "design": {"substrate": "BaMoO4", "film": "Rb2HgO2", "fit": 1}, "method": "One abrupt interface between two stoichiometric slabs in vacuum, at 0 K, with the film strained to the substrate. Indices are on the axes of each space group's standard setting. Each crystal was relaxed beforehand in r²SCAN+rVV10 in VASP. The learned potential PET-MAD ranked its faces and endings, and with D3 chose the arrangement, and but for magnetic metals and some other magnets set the film's thinning and inner displacements and each slab's far face, which DFT holds as they are. r²SCAN+rVV10 in our DFT code (PAW, 480 eV, dipole correction) relaxed up to 6 Å on each side of the interface, and the same atoms of each slab alone, for up to three pairs of endings. The values are those of the pair with the highest work of separation less the cost of its two cuts, which is the potential's less what the bare slabs gain in DFT. Band edges are those of the unstrained bulk crystals in HSE06, plus any spin–orbit shift from r²SCAN in VASP, lined up by the atoms' potentials in each slab's middle, and followed to the interface along any field there.", "check_against_measurements": {"summary": "The valence offsets were compared with published measurements on 103 pairs, whatever face was measured, and the conduction offsets on 40, many of them derived from measured gaps. They were 0.91 and 0.93 eV off (root mean square). Half of the valence offsets were within 0.38 eV, but 19 missed by over 1 eV, and the worst by 3.9 eV. Sorted afterwards, those with a face that is said to be made neutral by a partly filled plane, or with a warning of a field, did no better than predicting no change, and those with a gap of over 6 eV were about 1.2 eV off. The work and the dipole are unchecked. About a fifth of the library was added after this comparison: most of its magnets, ordered alloys and semimetals, every crystal of over 24 atoms, and those with Pr, Nd or a noble gas.", "properties": {"valence offset": {"bar": "missed, with a mean error in a change of 0.92 eV, against a bar of 0.35 and 1.76 for predicting no change", "least_change_taken_as_resolved": "0.95 eV"}, "conduction offset": {"bar": "missed, with a mean error in a change of 0.70 eV, against a bar of 0.35 and 1.42 for predicting no change", "least_change_taken_as_resolved": "0.95 eV"}}}, "known_limit": "Our DFT code often warns that a k-mesh, which is shifted off Γ, lacks the crystal's symmetry. For 107 bulk crystals with that warning, the HSE06 gaps were within 0.1 eV of VASP's. Its effect on the slabs is untested.", "warnings": ["Nothing tests how far the two crystals would react in time, or whether this interface could be grown. Other faces, endings or oxygen contents can give very different values."], "substrate": {"formula": "BaMoO4", "space_group": "I4_1/a", "lattice_lengths_A": [5.588, 5.588, 12.626], "face": "(001)", "cells_in_the_ending": 1, "outer_planes_before_relaxing": "O₂, BaMo at 1.0 Å, O₂ at 2.0 Å", "on_the_relaxed_bare_face": "each element's outermost atom lies at a depth of 0.0 Å for O, 0.9 Å for Ba and 1.0 Å for Mo", "hse06_gap_eV": 5.52, "r2scan_rvv10_gap_without_spin_orbit_coupling_eV": 4.45, "spin_orbit_coupling_included": true, "bare_ionisation_energy_eV": 7.99, "bare_electron_affinity_eV": 2.47}, "film": {"formula": "Rb2HgO2", "space_group": "I4/mmm", "lattice_lengths_A": [4.087, 4.087, 14.263], "face": "(001)", "cells_in_the_ending": 1, "outer_planes_before_relaxing": "Rb, O at 0.4 Å, Hg at 2.4 Å", "on_the_relaxed_bare_face": "each element's outermost atom lies at a depth of 0.0 Å for Rb, 0.5 Å for O and 2.5 Å for Hg", "note": "The lattice lengths are the unstrained crystal's, and the bare levels the strained film's.", "hse06_gap_eV": 3.39, "r2scan_rvv10_gap_without_spin_orbit_coupling_eV": 2.46, "spin_orbit_coupling_included": true, "bare_ionisation_energy_eV": 3.31, "bare_electron_affinity_eV": -0.08}, "fit": "2 cells of Rb₂HgO₂(001) on 1 of BaMoO₄(001), with [110] along [100], in 31.2 Å² and 66 atoms; the film is strained by −3.3% and −3.3% in the plane and +2.1% along its normal", "values": {"valence_offset_eV": 2.44, "conduction_offset_eV": 0.31, "work_of_separation_J_per_m2": 0.45, "shortest_distance_across_A": 2.81, "interface_dipole_eV": -2.24, "alignment": "staggered (type II), with the lower conduction edge in BaMoO₄ and the higher valence edge in Rb₂HgO₂"}, "standard_errors": {}, "definitions": {"valence_offset_eV": "The film's valence edge less the substrate's.", "conduction_offset_eV": "The film's conduction edge less the substrate's.", "work_of_separation_J_per_m2": "The energy to part the interface into two relaxed slabs, with the film still strained.", "shortest_distance_across_A": "The shortest distance between an atom of the substrate and one of the film.", "interface_dipole_eV": "How far joining raises the film's levels against the substrate's, from where a common vacuum level puts them."}, "search": ["the learned potential PET-MAD, with D3's dispersion, relaxed 32 placings, and has a work of separation of 0.49 J/m² for this one", "BaMoO₄ ends, before relaxing and in one cell of its face, in O₂, BaMo at 1.0 Å, O₂ at 2.0 Å", "Rb₂HgO₂ ends, before relaxing and in one cell of its face, in Rb, O at 0.4 Å, Hg at 2.4 Å"], "other_endings": [], "bonding": "shortest distance across 2.81 Å (Rb–O, the film's atom first); contacts within 1.17 times their covalent radii and 0.7 Å of both atoms' shortest: Rb–O 12.8 per nm² at 2.81–3.10 Å, O–Ba 3.2 per nm² at 2.85 Å", "structure": {"cell_A": [[5.588, 0.0, 0.0], [0.0, 5.588, 0.0], [0.0, 0.0, 53.76]], "symbols": "O O Ba Mo O O O O Ba Mo O O O O Ba Mo O O O O Ba Mo O O O O Ba Mo O O O O Ba Mo O O Rb O Hg O Rb Rb O Hg O Rb Rb O Hg O Rb Rb O Hg O Rb Rb O Hg O Rb Rb O Hg O Rb", "substrate_atoms": 36, "positions_from_the_learned_potential_A": [[1.22, 3.56, 7.19], [4.35, 2.03, 7.19], [2.79, 5.59, 8.12], [5.58, 2.79, 8.18], [4.81, 4.1, 9.13], [0.78, 1.48, 9.12], [3.49, 1.49, 10.29], [2.09, 4.09, 10.29], [5.59, 0.0, 11.27], [2.79, 2.79, 11.27], [1.5, 2.1, 12.26], [4.09, 3.49, 12.26], [4.09, 0.69, 13.43], [1.5, 4.9, 13.43], [0.0, 2.79, 14.42], [2.79, 0.0, 14.42], [2.1, 1.3, 15.42], [3.49, 4.29, 15.42], [0.69, 4.29, 16.59], [4.9, 1.3, 16.59], [2.79, 2.79, 17.58], [0.0, 0.0, 17.58], [4.29, 4.9, 18.57], [1.3, 0.69, 18.57], [1.3, 3.49, 19.75], [4.29, 2.1, 19.75], [2.79, 0.0, 20.69], [0.0, 2.79, 20.73], [4.87, 4.08, 21.73], [0.72, 1.5, 21.73], [3.59, 1.48, 22.86], [2.01, 4.11, 22.86], [0.0, 5.58, 23.87], [2.8, 2.79, 23.76], [1.57, 2.01, 24.77], [4.01, 3.56, 24.77], [2.79, 5.57, 46.57], [2.79, 2.77, 46.0], [2.79, 2.77, 44.03], [2.79, 2.77, 42.06], [2.79, 5.56, 41.57], [2.79, 2.77, 39.23], [2.79, 5.56, 38.75], [2.79, 5.56, 36.76], [2.79, 5.56, 34.78], [2.79, 2.77, 34.29], [2.79, 5.56, 31.95], [2.78, 2.77, 31.64], [2.79, 2.77, 29.66], [2.8, 2.78, 27.73], [2.8, 5.57, 26.94], [5.59, 2.78, 46.57], [0.0, 5.57, 46.0], [5.58, 5.57, 44.03], [5.58, 5.56, 42.06], [5.58, 2.77, 41.57], [5.58, 5.56, 39.23], [5.58, 2.77, 38.75], [5.58, 2.77, 36.76], [5.58, 2.77, 34.78], [5.58, 5.56, 34.29], [5.58, 2.77, 31.95], [5.58, 5.56, 31.3], [5.58, 5.57, 29.33], [0.0, 5.58, 27.35], [5.59, 2.78, 27.06]], "relaxed_positions_A": [[1.22, 3.56, 7.19], [4.35, 2.03, 7.19], [2.79, 5.59, 8.12], [5.58, 2.79, 8.18], [4.81, 4.1, 9.13], [0.78, 1.48, 9.12], [3.49, 1.49, 10.29], [2.09, 4.09, 10.29], [5.59, 0.0, 11.27], [2.79, 2.79, 11.27], [1.5, 2.1, 12.26], [4.09, 3.49, 12.26], [4.09, 0.69, 13.43], [1.5, 4.9, 13.43], [0.0, 2.79, 14.42], [2.79, 0.0, 14.42], [2.1, 1.3, 15.42], [3.49, 4.29, 15.42], [0.69, 4.29, 16.59], [4.9, 1.3, 16.59], [2.79, 2.79, 17.58], [0.0, 0.0, 17.58], [4.29, 4.9, 18.57], [1.3, 0.69, 18.57], [1.3, 3.49, 19.75], [4.29, 2.1, 19.75], [2.79, -0.0, 20.7], [0.0, 2.79, 20.74], [4.86, 4.07, 21.74], [0.72, 1.51, 21.74], [3.6, 1.47, 22.81], [1.99, 4.11, 22.81], [-0.0, 5.59, 23.99], [2.79, 2.79, 23.69], [1.59, 2.03, 24.72], [4.0, 3.55, 24.72], [2.8, 5.58, 46.29], [2.8, 2.79, 45.71], [2.79, 2.78, 43.74], [2.79, 2.78, 41.78], [2.79, 5.58, 41.29], [2.79, 2.78, 38.95], [2.79, 5.58, 38.46], [2.79, 5.58, 36.48], [2.79, 5.58, 34.5], [2.79, 2.78, 34.01], [2.79, 5.58, 31.67], [2.79, 2.78, 31.41], [2.79, 2.79, 29.44], [2.79, 2.79, 27.51], [2.79, 5.58, 26.71], [5.59, 2.79, 46.29], [0.01, 5.58, 45.71], [5.59, 5.58, 43.74], [5.59, 5.58, 41.78], [5.59, 2.78, 41.29], [5.59, 5.58, 38.95], [5.59, 2.78, 38.46], [5.58, 2.78, 36.48], [5.59, 2.78, 34.5], [5.59, 5.58, 34.01], [5.59, 2.78, 31.67], [5.59, 5.58, 30.82], [5.59, 5.58, 28.85], [-0.0, 5.58, 26.83], [5.59, 2.79, 26.91]], "largest_force_eV_per_A": 0.066}, "run_times": ["structure search with the learned potential PET-MAD and D3 (66 atoms): 207 s on 16 vCPUs (AMD EPYC).", "r²SCAN+rVV10 potentials and edges of a bulk crystal in our DFT code, 2 runs (5 to 12 atoms): 5 to 6 s each on 16 vCPUs (AMD EPYC).", "HSE06 band edges of a bulk crystal in our DFT code, 2 runs (5 to 12 atoms): 8 to 9 s each on 16 vCPUs (AMD EPYC).", "r²SCAN+rVV10 relaxation of a slab in our DFT code, 3 runs (30 to 66 atoms): 50 to 428 s each on 16 vCPUs (Intel Xeon).", "r²SCAN+rVV10 single point of a slab in our DFT code, 3 runs (30 to 66 atoms): 13 to 39 s each on 16 vCPUs (AMD EPYC, Intel Xeon)."]}